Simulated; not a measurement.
{"step": "CH3N(CH3)CHCHN(CH3)CH3* → CH3N(CH2)CHCHN(CH3)CH3* + H*", "face": "δ-Ni₂Si(100)", "method": "r²SCAN+rVV10 single points in two plane-wave PAW programs, our DFT code and VASP 6.6.1 (at 600 eV, mostly on its GW or hard potentials, with real-space projectors and from a rough start in RPBE), on a saddle and the minima on its two sides, as rev-vdW-DF2 made them from a learned potential's path. They share the slab of 72 atoms, the k-mesh and the smearing. Both values are without spin, so that they can be compared. rev-vdW-DF2 found no moment at the saddle, though r²SCAN may have a lower, magnetic state. The minima needn't be the lowest states of the reactants and products, and a star marks what is adsorbed. This tests the programs, and says nothing of the functional's own error.", "bonded": {"before": "H to 1 Ni (×2); C to 1 Ni (×2)", "top": "H to 1 Ni (×2); C to 1 Ni (×3)", "after": "H to 1 Ni; C to 1 Ni (×3); H to 2 Ni"}, "top_above_the_minimum_before_it_eV": {"our DFT code": 0.462, "VASP": 0.455, "difference": "0.007 eV, 1.5% of their mean size"}, "top_above_the_minimum_after_it_eV": {"our DFT code": 0.522, "VASP": 0.519, "difference": "0.003 eV, 0.6% of their mean size"}, "run_times": ["r²SCAN+rVV10 single point on a slab in our DFT code, with a search for lower electronic states, 3 runs (94 atoms): 142 to 602 s each on 16 vCPUs (AMD EPYC, Intel Xeon)."]}